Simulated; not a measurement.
{"series": "Adsorption of substituted benzenes on amorphous SiO₂ with 4.1 F per nm²", "what_changes": "the substituent", "about": "These values are gathered from the members' own records, and the series may have further members that aren't given here. A pair of members is compared in the methods that have both. The methods disagree on it if two put it in opposite orders, each by more than any stated margin, and it's otherwise too close to tell if one is within that margin. Signs are counted likewise. A percentage is null where the mean size is within the margin. Agreement between methods doesn't show that they're right.", "quantities": [{"quantity": "adsorption energy, in eV", "methods_and_checks": ["Plane-wave PAW DFT, with one adsorbate in a periodic slab's cell. A learned potential proposed the poses, r²SCAN+rVV10 relaxed the best, and the other functionals took its lowest structure, which they relaxed again on metals and left as it was elsewhere, so another form may be lower in them. Each value is for the lowest structure found in which the adsorbate stays whole, counted from the clean slab and the free adsorbate, and is negative for binding. A member that reacted in every start, or in effect in its lowest structure, is missing. Reactions weren't searched for and no barrier was calculated, so a member with no remark on a lower product may be only metastable too. Members can also differ in their cell, as each one's coverage shows, and unlike surfaces in their slab's thickness and in how fully they're ended."], "members": [{"member": "C6H6", "note": "0.7 per nm²; no bond to the surface, reaching below the outermost atoms; counted from a metastable form of the clean slab; its class is unchecked against measurements", "r²SCAN+rVV10": -0.52, "rev-vdW-DF2": -0.45, "RPBE-D3": -0.48, "HSE06-D3": -0.63, "ωB97M-V": -0.58}, {"member": "aniline", "note": "0.7 per nm²; no bond to the surface, reaching below the outermost atoms; counted from a metastable form of the clean slab; its class is unchecked against measurements", "r²SCAN+rVV10": -0.7, "rev-vdW-DF2": -0.59, "RPBE-D3": -0.61, "HSE06-D3": -0.78, "ωB97M-V": -0.77}, {"member": "PhSH", "note": "0.7 per nm²; no bond to the surface, reaching below the outermost atoms; counted from a metastable form of the clean slab; its class is unchecked against measurements", "r²SCAN+rVV10": -0.69, "rev-vdW-DF2": -0.6, "RPBE-D3": -0.62, "HSE06-D3": -0.81, "ωB97M-V": -0.75}, {"member": "benzaldehyde", "note": "0.7 per nm²; no bond to the surface, reaching below the outermost atoms; counted from a metastable form of the clean slab; its class is unchecked against measurements", "r²SCAN+rVV10": -0.82, "rev-vdW-DF2": -0.67, "RPBE-D3": -0.6, "HSE06-D3": -0.83, "ωB97M-V": -0.88}], "agreement": {"margin": 0.05, "all methods": {"on_each_member's_sign": {"agree": 4, "disagree": 0}, "on_each_pair's_order": {"agree": 3, "disagree": 0, "too_close_to_tell": 3}}, "rev-vdW-DF2 against r²SCAN+rVV10": {"on_each_member's_sign": {"agree": 4, "disagree": 0}, "on_each_pair's_order": {"agree": 5, "disagree": 0, "too_close_to_tell": 1}, "mean_difference": 0.105, "mean_absolute_difference_as_percent_of_the_mean_size": 15.4, "mean_absolute_difference_in_changes_between_members_as_percent_of_their_mean_size": 28.6}, "RPBE-D3 against r²SCAN+rVV10": {"on_each_member's_sign": {"agree": 4, "disagree": 0}, "on_each_pair's_order": {"agree": 3, "disagree": 0, "too_close_to_tell": 3}, "mean_difference": 0.105, "mean_absolute_difference_as_percent_of_the_mean_size": 15.4, "mean_absolute_difference_in_changes_between_members_as_percent_of_their_mean_size": 61.5}, "HSE06-D3 against r²SCAN+rVV10": {"on_each_member's_sign": {"agree": 4, "disagree": 0}, "on_each_pair's_order": {"agree": 3, "disagree": 0, "too_close_to_tell": 3}, "mean_difference": -0.08, "mean_absolute_difference_as_percent_of_the_mean_size": 11.7, "mean_absolute_difference_in_changes_between_members_as_percent_of_their_mean_size": 39.6}, "ωB97M-V against r²SCAN+rVV10": {"on_each_member's_sign": {"agree": 4, "disagree": 0}, "on_each_pair's_order": {"agree": 5, "disagree": 0, "too_close_to_tell": 1}, "mean_difference": -0.0625, "mean_absolute_difference_as_percent_of_the_mean_size": 9.2, "mean_absolute_difference_in_changes_between_members_as_percent_of_their_mean_size": 3.3}}}]}